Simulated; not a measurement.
{"material": "Fd-3m MgCu₂(111) on P-62m CaAgAs(10-10)", "family": "metals on semiconductors and insulators", "design": {"substrate": "CaAgAs", "film": "MgCu2", "fit": 1}, "method": "One abrupt interface between two stoichiometric slabs in vacuum, at 0 K, with the film strained to the substrate. Indices are on the axes of each space group's standard setting. Each crystal was relaxed beforehand in r²SCAN+rVV10 in VASP. The learned potential PET-MAD ranked its faces and endings, and with D3 chose the arrangement, and but for magnetic metals and some other magnets set the film's thinning and inner displacements and each slab's far face, which DFT holds as they are. r²SCAN+rVV10 in our DFT code (PAW, 480 eV, dipole correction) relaxed up to 6 Å on each side of the interface, and the same atoms of each slab alone, for up to three pairs of endings. The values are those of the pair with the highest work of separation less the cost of its two cuts, which is the potential's less what the bare slabs gain in DFT. Band edges are those of the unstrained bulk crystals in HSE06, plus any spin–orbit shift, lined up by the atoms' potentials in each slab's middle, and followed to the interface along any field there. The spin–orbit shifts of CaAgAs are HSE06's own, on that build. They're how far the whole zone's edges move, against the mean potential, when the coupling is turned on. A bare slab's levels follow its field only until a band edge reaches the Fermi level, but the dipole follows it all the way, as the joined cell's levels do.", "check_against_measurements": {"summary": "The barriers were compared with published measurements on 249 pairs, whatever face was measured and with a pair's two barriers related by its measured gap, and were 0.45 eV off for electrons and 0.53 for holes (root mean square), with the largest misses on wide gaps. Their differences between two substrates under one metal beat predicting none, though for electrons only narrowly without the gaps of over 5 eV, but those between two metals on one substrate didn't: they were 0.44 eV off against 0.38, though 70% of those measured at 0.2 eV or more had the right sign. The works were compared with those of 62 pairs, mostly from liquid drops on ceramics or glass and then raised by 28% (the median by which the solid metals' calculated surface energies exceed their liquids' measured surface tensions), and were 0.76 J/m² too high on average, most of all on nitrides, SiC and diamond, and their differences were worse than predicting none (1.04 against 0.54 J/m²). The dipole is unchecked. Where two metals' barriers were calculated to differ by 0.65 eV or more, the measured difference was typically a third of that, so a ranking of metals is the calculation's, and may not hold in real contacts. The 25 electron barriers that were calculated at 0.6 eV or less, with 1.5 eV or more for holes, were 0.5 eV too low on average. About a fifth of the library was added after this comparison: most of its magnets, ordered alloys and semimetals, every crystal of over 24 atoms, and those with Pr, Nd or a noble gas. Eleven electron barriers with those metals, seven of them Cr's, were then 0.77 eV off, or 0.43 without Cr on BN, which was 2.2 eV too low. Three more were stopped unfinished.", "properties": {"electron barrier": {"bar": "missed, with an error in a change of substrate of 0.63 eV, against a bar of 0.40 and 1.31 for predicting no change", "least_change_taken_as_resolved": "0.65 eV"}, "hole barrier": {"bar": "missed, with an error in a change of substrate of 0.80 eV, against a bar of 0.40 and 1.71 for predicting no change", "least_change_taken_as_resolved": "0.8 eV"}}, "failed": {"a barrier's change between two metals on one substrate": "an error of 0.44 eV, against a bar of 0.40 and 0.38 for predicting no change", "work of separation": "an error in a change of 1.04 J/m², against a bar of 0.45 and 0.54 for predicting no change"}}, "known_limit": "Against measurements of liquid metals on crystals with a gap, this method's works of separation did worse than predicting no change. They are those of ideal, clean faces, and can be many times the measured ones, above all on diamond, SiC and nitrides.", "warnings": ["Nothing tests how far the two crystals would react in time, or whether this interface could be grown. Other faces, endings or oxygen contents can give very different values."], "caution": "Some of these results are doubtful; see the notes after them.", "substrate": {"formula": "CaAgAs", "space_group": "P-62m", "lattice_lengths_A": [7.18, 7.18, 4.264], "face": "(10-10)", "cells_in_the_ending": 1, "outer_planes_before_relaxing": "Ag, As at 0.5 Å, Ca at 1.0 Å, Ca at 2.1 Å", "on_the_relaxed_bare_face": "each element's outermost atom lies at a depth of 0.0 Å for Ag, 0.3 Å for As and 0.6 Å for Ca", "hse06_gap_eV": 0.06, "r2scan_rvv10_gap_without_spin_orbit_coupling_eV": 0.1, "spin_orbit_coupling_included": true, "bare_ionisation_energy_eV": 3.74, "bare_electron_affinity_eV": 3.68}, "film": {"formula": "MgCu2", "space_group": "Fd-3m", "lattice_lengths_A": [6.94, 6.94, 6.94], "face": "(111)", "cells_in_the_ending": 1, "outer_planes_before_relaxing": "Cu₃, Mg at 1.5 Å, Cu at 2.0 Å, Mg at 2.5 Å", "on_the_relaxed_bare_face": "each element's outermost atom lies at a depth of 0.0 Å for Cu and 1.3 Å for Mg", "note": "The lattice lengths are the unstrained crystal's, and the bare levels the strained film's.", "bare_work_function_eV": 4.5}, "fit": "3 cells of MgCu₂(111) on 2 of CaAgAs(10-10), with [11-2] along [1-213], in 61.2 Å² and 126 atoms; the film is strained by +0.3% and −2.5% in the plane and +0.9% along its normal", "values": {"electron_barrier_eV": 0.12, "hole_barrier_eV": -0.06, "work_of_separation_J_per_m2": 2.15, "shortest_distance_across_A": 2.35, "interface_dipole_eV": 0.79}, "standard_errors": {"electron_barrier_eV": 0.06, "hole_barrier_eV": 0.06, "interface_dipole_eV": 0.06}, "definitions": {"electron_barrier_eV": "The substrate's conduction edge less the Fermi level.", "hole_barrier_eV": "The Fermi level less the substrate's valence edge.", "work_of_separation_J_per_m2": "The energy to part the interface into two relaxed slabs, with the film still strained.", "shortest_distance_across_A": "The shortest distance between an atom of the substrate and one of the film.", "interface_dipole_eV": "How far joining raises the film's levels against the substrate's, from where a common vacuum level puts them.", "standard_errors": "Rough allowances for tied endings, a field in a slab, charge in r²SCAN's bands or a semimetal's gap on the k-mesh. They aren't statistical, and leave out the method's own error."}, "search": ["the learned potential PET-MAD, with D3's dispersion, relaxed 72 placings of 9 pairs of endings, and has a work of separation of 2.44 J/m² for this one", "CaAgAs ends, before relaxing and in one cell of its face, in Ag, As at 0.5 Å, Ca at 1.0 Å, Ca at 2.1 Å", "MgCu₂ ends, before relaxing and in one cell of its face, in Cu₃, Mg at 1.5 Å, Cu at 2.0 Å, Mg at 2.5 Å"], "other_endings": ["in the same DFT with MgCu₂ ending in Mg, Cu at 0.5 Å, Mg at 1.0 Å, Cu₃ at 2.5 Å, which ranks 0.16 J/m² behind: electron barrier −0.08 eV, hole barrier 0.14 eV and work of separation 1.98 J/m², with a bare work function of 3.96 eV for MgCu₂ and Cu–As nearest across (its joined cell's furthest atom, of Ag, moved 0.34 Å; less sure, for charge in r²SCAN's own bands and a negative barrier)", "in the same DFT with CaAgAs ending in CaAgAs, Ag at 1.6 Å, As at 2.1 Å, Ca at 2.6 Å, which ranks 0.23 J/m² behind: electron barrier 0.05 eV, hole barrier 0.01 eV and work of separation 1.91 J/m², with a bare ionisation energy of 3.26 eV for CaAgAs and Cu–As nearest across (its joined cell's furthest atom, of Ag, moved 0.75 Å; less sure, for charge in r²SCAN's own bands)"], "bonding": "shortest distance across 2.35 Å (Cu–As, the film's atom first); contacts within 1.17 times their covalent radii and 0.7 Å of both atoms' shortest: Cu–As 9.8 per nm² at 2.35–2.84 Å, Cu–Ag 14.7 per nm² at 2.42–2.96 Å, Cu–Ca 6.5 per nm² at 2.82–3.18 Å, Mg–Ag 1.6 per nm² at 2.84 Å", "structure": {"cell_A": [[4.264, 7.18, 0.0], [-4.264, 7.18, 0.0], [0.0, 0.0, 50.4]], "symbols": "Ca Ag As Ag As Ca Ca As Ag Ca Ag As Ag As Ca Ca As Ag Ca Ag As Ag As Ca Ca As Ag Ca Ag As Ag As Ca Ca As Ag Ca Ag As Ag As Ca Ca As Ag Ca Ag As Ag As Ca Ca As Ag Ca Ag As Ag As Ca Ca As Ag Ca Ag As Ag As Ca Ca As Ag Mg Cu Mg Cu Cu Cu Mg Cu Mg Cu Cu Cu Mg Cu Mg Cu Cu Cu Mg Cu Mg Cu Cu Cu Mg Cu Mg Cu Cu Cu Mg Cu Mg Cu Cu Cu Mg Cu Mg Cu Cu Cu Mg Cu Mg Cu Cu Cu Mg Cu Mg Cu Cu Cu", "substrate_atoms": 72, "positions_from_the_learned_potential_A": [[-0.0, 2.9, 7.72], [2.13, 5.59, 7.89], [0.0, 7.19, 7.63], [-2.14, 8.08, 9.18], [-2.13, 10.75, 9.63], [-0.0, 5.73, 10.23], [-0.0, 2.07, 11.28], [2.13, 7.18, 11.8], [2.13, 4.49, 12.28], [0.0, 6.56, 13.84], [-2.13, 8.98, 13.84], [-0.0, 3.59, 13.84], [2.13, 4.49, 15.39], [-2.13, 7.18, 15.91], [0.0, 2.1, 16.41], [0.0, 5.69, 17.48], [-2.13, 10.77, 17.98], [-2.13, 8.08, 18.5], [-0.0, 2.97, 20.05], [2.13, 5.39, 20.05], [0.0, 7.18, 20.05], [-2.13, 8.08, 21.61], [2.13, 3.59, 22.13], [-0.0, 5.69, 22.63], [0.0, 2.1, 23.7], [2.13, 7.18, 24.2], [2.13, 4.49, 24.72], [0.0, 6.58, 26.23], [-2.13, 9.02, 26.25], [-0.01, 3.58, 26.28], [2.14, 4.46, 27.73], [-2.13, 7.21, 28.22], [-0.13, 2.08, 28.92], [-0.1, 5.66, 29.76], [-2.11, 10.79, 30.26], [-2.15, 8.26, 30.61], [-0.0, 10.08, 7.72], [-2.13, 5.59, 7.89], [0.0, 0.01, 7.63], [2.13, 8.08, 9.18], [2.13, 10.75, 9.63], [-0.0, 12.91, 10.23], [-0.0, 9.25, 11.28], [-2.13, 7.18, 11.8], [-2.13, 4.49, 12.28], [0.0, 13.74, 13.84], [2.13, 8.98, 13.84], [-0.0, 10.77, 13.84], [-2.13, 4.49, 15.39], [2.13, 7.18, 15.91], [-0.0, 9.28, 16.41], [0.0, 12.88, 17.48], [2.13, 10.77, 17.98], [2.13, 8.08, 18.5], [-0.0, 10.15, 20.05], [-2.13, 5.39, 20.05], [0.0, 14.36, 20.05], [2.13, 8.08, 21.61], [-2.13, 3.59, 22.13], [-0.0, 12.88, 22.63], [0.0, 9.28, 23.7], [-2.13, 7.18, 24.2], [-2.13, 4.49, 24.72], [-0.0, 13.76, 26.23], [2.13, 8.99, 26.26], [0.02, 10.76, 26.28], [-2.13, 4.47, 27.75], [2.13, 7.13, 28.31], [0.13, 9.26, 28.92], [0.1, 12.84, 29.75], [-2.13, 3.7, 30.52], [2.13, 7.18, 31.02], [-2.13, 9.35, 42.77], [-0.72, 6.96, 42.32], [-3.58, 6.96, 41.8], [0.69, 6.96, 40.31], [-1.45, 5.77, 40.32], [-1.44, 8.16, 40.32], [-3.57, 6.96, 38.8], [-2.16, 9.35, 38.31], [-0.75, 6.96, 37.83], [3.5, 6.97, 36.33], [-2.88, 8.17, 36.37], [-2.89, 5.76, 36.35], [-0.77, 6.98, 34.9], [-3.58, 7.03, 34.42], [-2.15, 9.39, 33.53], [-2.14, 6.79, 32.56], [-0.05, 8.14, 32.28], [0.0, 0.97, 32.32], [-2.13, 4.57, 42.77], [-0.72, 2.18, 42.32], [0.69, 9.35, 41.8], [0.69, 2.17, 40.31], [2.82, 8.16, 40.32], [-1.44, 3.37, 40.32], [0.69, 9.35, 38.8], [-2.16, 4.57, 38.31], [-0.75, 2.17, 37.83], [-0.75, 9.37, 36.3], [1.38, 10.55, 36.29], [1.36, 8.16, 36.29], [-0.7, 2.18, 34.8], [0.61, 9.4, 34.25], [-2.17, 4.49, 33.73], [2.14, 9.37, 32.37], [-0.01, 3.42, 32.02], [-0.02, 10.59, 31.99], [2.13, 6.96, 42.77], [-0.72, 11.75, 42.32], [0.69, 4.56, 41.8], [0.69, 11.74, 40.31], [-1.45, 10.55, 40.32], [2.82, 5.76, 40.32], [0.69, 4.57, 38.8], [2.11, 6.96, 38.31], [-0.75, 11.75, 37.83], [-0.75, 4.55, 36.3], [1.37, 5.76, 36.3], [1.39, 3.37, 36.34], [-0.77, 11.72, 34.83], [0.7, 4.45, 34.31], [2.08, 7.01, 33.84], [2.11, 4.71, 32.31], [-0.07, 12.96, 32.58], [0.01, 5.84, 32.58]], "relaxed_positions_A": [[-0.0, 2.9, 7.72], [2.13, 5.59, 7.89], [0.0, 7.19, 7.63], [-2.14, 8.08, 9.18], [-2.13, 10.75, 9.63], [-0.0, 5.73, 10.23], [-0.0, 2.07, 11.28], [2.13, 7.18, 11.8], [2.13, 4.49, 12.28], [0.0, 6.56, 13.84], [-2.13, 8.98, 13.84], [0.0, 3.59, 13.84], [2.13, 4.49, 15.39], [-2.13, 7.18, 15.91], [0.0, 2.1, 16.41], [0.0, 5.69, 17.48], [-2.13, 10.77, 17.98], [-2.13, 8.08, 18.5], [0.0, 2.97, 20.05], [2.13, 5.39, 20.05], [0.0, 7.18, 20.05], [-2.13, 8.08, 21.61], [2.13, 3.59, 22.13], [0.0, 5.69, 22.63], [0.0, 2.1, 23.7], [2.13, 7.18, 24.2], [2.13, 4.49, 24.72], [0.0, 6.56, 26.25], [-2.13, 9.0, 26.25], [-0.02, 3.57, 26.27], [2.14, 4.48, 27.75], [-2.14, 7.21, 28.23], [-0.12, 2.08, 28.92], [-0.12, 5.65, 29.8], [-2.11, 10.78, 30.27], [-2.15, 8.24, 30.67], [-0.0, 10.08, 7.72], [-2.13, 5.59, 7.89], [0.0, 0.01, 7.63], [2.13, 8.08, 9.18], [2.13, 10.75, 9.63], [-0.0, 12.91, 10.23], [-0.0, 9.25, 11.28], [-2.13, 7.18, 11.8], [-2.13, 4.49, 12.28], [0.0, 13.74, 13.84], [2.13, 8.98, 13.84], [0.0, 10.77, 13.84], [-2.13, 4.49, 15.39], [2.13, 7.18, 15.91], [0.0, 9.28, 16.41], [0.0, 12.88, 17.48], [2.13, 10.77, 17.98], [2.13, 8.08, 18.5], [0.0, 10.15, 20.05], [-2.13, 5.39, 20.05], [0.0, 14.36, 20.05], [2.13, 8.08, 21.61], [-2.13, 3.59, 22.13], [0.0, 12.88, 22.63], [0.0, 9.28, 23.7], [-2.13, 7.18, 24.2], [-2.13, 4.49, 24.72], [-0.0, 13.74, 26.24], [2.13, 8.95, 26.26], [0.02, 10.75, 26.27], [-2.13, 4.48, 27.75], [2.13, 7.12, 28.31], [0.12, 9.25, 28.91], [0.12, 12.84, 29.81], [-2.13, 3.65, 30.5], [2.12, 7.21, 31.05], [-2.13, 9.37, 42.87], [-0.71, 6.98, 42.42], [-3.57, 6.97, 41.9], [0.7, 6.97, 40.41], [-1.44, 5.78, 40.42], [-1.44, 8.17, 40.42], [-3.57, 6.97, 38.9], [-2.15, 9.37, 38.42], [-0.74, 6.98, 37.93], [3.51, 6.98, 36.41], [-2.87, 8.18, 36.44], [-2.87, 5.78, 36.43], [-0.76, 6.99, 34.96], [-3.58, 7.03, 34.48], [-2.15, 9.41, 33.57], [-2.14, 6.8, 32.61], [-0.07, 8.16, 32.35], [-0.0, 0.98, 32.38], [-2.13, 4.58, 42.87], [-0.71, 2.19, 42.42], [0.69, 9.37, 41.9], [0.7, 2.19, 40.41], [2.83, 8.17, 40.42], [-1.44, 3.38, 40.42], [0.7, 9.37, 38.9], [-2.15, 4.58, 38.42], [-0.74, 2.19, 37.93], [-0.74, 9.38, 36.38], [1.39, 10.57, 36.37], [1.38, 8.18, 36.36], [-0.71, 2.19, 34.86], [0.6, 9.42, 34.32], [-2.17, 4.5, 33.78], [2.13, 9.36, 32.42], [-0.03, 3.44, 32.08], [-0.01, 10.6, 32.06], [2.14, 6.98, 42.87], [-0.71, 11.76, 42.42], [0.69, 4.58, 41.9], [0.7, 11.76, 40.41], [-1.44, 10.57, 40.42], [2.83, 5.78, 40.42], [0.7, 4.58, 38.9], [2.11, 6.98, 38.42], [-0.74, 11.76, 37.93], [-0.74, 4.57, 36.39], [1.38, 5.78, 36.38], [1.39, 3.38, 36.41], [-0.78, 11.73, 34.89], [0.69, 4.46, 34.36], [2.07, 7.03, 33.89], [2.1, 4.74, 32.33], [-0.09, 12.98, 32.64], [0.0, 5.86, 32.62]], "largest_force_eV_per_A": 0.018}, "notes_on_the_results": {"warnings": ["The slab of CaAgAs carries a field, by which its levels are put 0.21 eV higher at the interface than in its middle. The values are less sure for that.", "A negative barrier's size isn't reliable, since the edges were corrected after the charge had settled, and the k-mesh misses the band's extremum. It means that there is little or no barrier, and that the other is about the gap.", "The crystals have begun to react or mix, and the values include that. These atoms have lost at least half of their shortest bonds to their own crystal, and are bonded to the other: 1 Ag of CaAgAs (from As to Cu).", "The comparison with measurements had no search of the whole zone, and took every spin–orbit shift from r²SCAN, so it doesn't test how the edges of CaAgAs are found here."]}, "run_times": ["structure search with the learned potential PET-MAD and D3 (126 atoms): 393 s on 16 vCPUs (AMD EPYC).", "r²SCAN+rVV10 potentials and edges of a bulk crystal in our DFT code (9 atoms): 6 s on 16 vCPUs (AMD EPYC).", "HSE06 band edges of a bulk crystal in our DFT code (9 atoms): 12 s on 16 vCPUs (AMD EPYC).", "r²SCAN+rVV10 relaxation of a slab in our DFT code, 7 runs (54 to 126 atoms): 24 to 377 s each on 16 vCPUs (AMD EPYC).", "r²SCAN+rVV10 single point of a slab in our DFT code, 7 runs (54 to 126 atoms): 28 to 419 s each on 16 vCPUs (AMD EPYC, Intel Xeon).", "HSE06 band edges of CaAgAs, at listed points and over the zone, in our DFT code (9 atoms): 65 s on 16 vCPUs (Intel Xeon).", "HSE06 band edges of CaAgAs over the zone, without and with spin–orbit coupling, each started from r²SCAN, in our DFT code (9 atoms): 1,268 s on 16 vCPUs (Intel Xeon)."]}